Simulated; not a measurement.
{"series": "Pairs of an interstitial Ga with a defect on a site of Ga in wurtzite GaN, at the charge 0", "what_changes": "the partner", "about": "These values are gathered from the members' own records, and the series may have further members that aren't given here. A pair of members is compared in the methods that have both. The methods disagree on it if two put it in opposite orders, each by more than any stated margin, and it's otherwise too close to tell if one is within that margin. Signs are counted likewise. A percentage is null where the mean size is within the margin. Agreement between methods doesn't show that they're right.", "quantities": [{"quantity": "the relaxation volume, in Å³", "methods_and_checks": ["Plane-wave PAW DFT, from supercells' stresses, with each method on its own lattice. Against measurements, and as a share of their mean size, HSE06 missed the volumes of 12 dopants in Si, Ge, GaAs and diamond by 20% on average, the pressure shifts of 16 levels in Si, Ge, GaAs and InP by 19%, and the traceless dipoles of 6 defects in Si and diamond by 26%, with every clear sign right. Most of those levels' shifts are largely the band's own. No other host was checked, and so no oxide or nitride."], "members": [{"member": "B on a site of Ga"}, {"member": "Ca on a site of Ga", "HSE06": 29.8, "DD-r²SCAN": 29.3, "r²SCAN": 29.9}, {"member": "Cd on a site of Ga", "HSE06": 25.7, "DD-r²SCAN": 25.2, "r²SCAN": 25.9}]}]}